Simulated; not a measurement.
{"series": "Adsorption of SiHMe3 on monoclinic HfO₂(001)", "what_changes": "how the surface is ended", "about": "These values are gathered from the members' own records, and the series may have further members that aren't given here. A pair of members is compared in the methods that have both. The methods disagree on it if two put it in opposite orders, each by more than any stated margin, and it's otherwise too close to tell if one is within that margin. Signs are counted likewise. A percentage is null where the mean size is within the margin. Agreement between methods doesn't show that they're right.", "quantities": [{"quantity": "adsorption energy, in eV", "methods_and_checks": ["Plane-wave PAW DFT, with one adsorbate in a periodic slab's cell. A learned potential proposed the poses, r²SCAN+rVV10 relaxed the best, and the other functionals took its lowest structure, which they relaxed again on metals and left as it was elsewhere, so another form may be lower in them. Each value is for the lowest structure found in which the adsorbate stays whole, counted from the clean slab and the free adsorbate, and is negative for binding. A member that reacted in every start, or in effect in its lowest structure, is missing. Reactions weren't searched for and no barrier was calculated, so a member with no remark on a lower product may be only metastable too. Members can also differ in their cell, as each one's coverage shows, and unlike surfaces in their slab's thickness and in how fully they're ended."], "members": [{"member": "bare monoclinic HfO₂(001)", "note": "0.9 per nm²; H bonded to the surface's Hf at 2.14 Å; counted from a metastable form of the clean slab; the search also met a lower product of a reaction, at -2.36 eV in r²SCAN+rVV10; its class is unchecked against measurements", "r²SCAN+rVV10": -1.03, "rev-vdW-DF2": -0.84, "RPBE-D3": -0.81, "HSE06-D3": -1.13, "ωB97M-V": -1.05}, {"member": "fluorinated monoclinic HfO₂(001), with 7.6 bridging F per nm²", "note": "0.9 per nm²; H bonded to the surface's Hf at 2.11 Å; counted from a metastable form of the clean slab; its class is unchecked against measurements", "r²SCAN+rVV10": -0.86, "rev-vdW-DF2": -0.74, "RPBE-D3": -0.76, "HSE06-D3": -0.97, "ωB97M-V": -0.88}, {"member": "aminated monoclinic HfO₂(001), with 3.8 bridging NH₂ and 3.8 bridging OH per nm²", "note": "0.9 per nm²; H bonded to the surface's Hf at 2.33 Å; counted from a metastable form of the clean slab; its class is unchecked against measurements", "r²SCAN+rVV10": -0.6, "rev-vdW-DF2": -0.48, "RPBE-D3": -0.57, "HSE06-D3": -0.72, "ωB97M-V": -0.65}, {"member": "hydroxylated monoclinic HfO₂(001), with 7.6 bridging OH per nm²", "note": "0.9 per nm²; H bonded to the surface's Hf at 2.26 Å; its class is unchecked against measurements", "r²SCAN+rVV10": -0.7, "rev-vdW-DF2": -0.57, "RPBE-D3": -0.65, "HSE06-D3": -0.8, "ωB97M-V": -0.73}], "agreement": {"margin": 0.05, "all methods": {"on_each_member's_sign": {"agree": 4, "disagree": 0}, "on_each_pair's_order": {"agree": 5, "disagree": 0, "too_close_to_tell": 1}}, "rev-vdW-DF2 against r²SCAN+rVV10": {"on_each_member's_sign": {"agree": 4, "disagree": 0}, "on_each_pair's_order": {"agree": 6, "disagree": 0}, "mean_difference": 0.14, "mean_absolute_difference_as_percent_of_the_mean_size": 17.6, "mean_absolute_difference_in_changes_between_members_as_percent_of_their_mean_size": 15.2}, "RPBE-D3 against r²SCAN+rVV10": {"on_each_member's_sign": {"agree": 4, "disagree": 0}, "on_each_pair's_order": {"agree": 5, "disagree": 0, "too_close_to_tell": 1}, "mean_difference": 0.1, "mean_absolute_difference_as_percent_of_the_mean_size": 12.5, "mean_absolute_difference_in_changes_between_members_as_percent_of_their_mean_size": 42.8}, "HSE06-D3 against r²SCAN+rVV10": {"on_each_member's_sign": {"agree": 4, "disagree": 0}, "on_each_pair's_order": {"agree": 6, "disagree": 0}, "mean_difference": -0.107, "mean_absolute_difference_as_percent_of_the_mean_size": 13.5, "mean_absolute_difference_in_changes_between_members_as_percent_of_their_mean_size": 4.8}, "ωB97M-V against r²SCAN+rVV10": {"on_each_member's_sign": {"agree": 4, "disagree": 0}, "on_each_pair's_order": {"agree": 6, "disagree": 0}, "mean_difference": -0.03, "mean_absolute_difference_as_percent_of_the_mean_size": 3.8, "mean_absolute_difference_in_changes_between_members_as_percent_of_their_mean_size": 6.9}}}]}